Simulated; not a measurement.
{"film": "amorphous In–Si oxide (In:Si = 14:1)", "defect": "one H in an oxygen vacancy", "series": "Single H atoms in oxygen vacancies in amorphous In–Si oxide (In:Si = 14:1), from site to site", "method": "Plane-wave PAW DFT in our DFT code, at the one k-point (¼, ¼, ¼) and at the film's own fixed lattice. r²SCAN found the structures, with the middle of a smooth cutoff at 330 eV in the searches and then at 540 eV. HSE06, DD-PBE0 and HISS are single points at those structures, at 510 eV. DD-PBE0 has 1/ε∞ = 0.252 of exact exchange, by the film's calculated ε∞, and HISS is a double range-separated hybrid. An even number of electrons was relaxed without spin, and then tested for a lower magnetic state in r²SCAN, but in the hybrids only at saddles with a narrow gap. \"HSE06, relaxed\" is no single point, but has each structure converged again in HSE06. At each charge DFT relaxed starting structures about the site, and for a full shell that stayed there a learned potential proposed more. The lowest form at the site was taken, which needn't be the lowest in the cell. Where hops were searched, it then settled, step by step, into any lower minimum that it reaches with its electrons kept, either over less than 0.2 eV or, if that minimum is no hop away, by a way no higher than its lowest hop. Values are for the settled form unless they say otherwise. Only forms with the H on metal were searched, and a hydroxyl beside trapped electrons may lie lower, as one did by 1.1 eV in r²SCAN in a cell of amorphous SnO₂. Further electrons count as the defect's if a metal within 4.2 Å of the H has a good share of them, so their trap may be a new bond beside it. Some starts at −1 moved metals, an O or the H by 1 to 3 Å to make room for one, and how fast such a form arises is unknown. The learned potential followed up only the first round of those starts, and only where that gave a new or lower form. A hop moves an O or H by over 1.5 Å to another site, or changes what an H is bonded to. It keeps any trapped electrons at every minimum and saddle on its way, and in r²SCAN has a barrier back of at least 0.15 eV. Its barrier is r²SCAN's highest saddle over the start, with no zero-point energy or correction for images. Where it has several, those within 0.1 eV of that one were tested too, and some lower ones, as where its prefactor is large. Its rate adds the waiting time over any of them that lengthens the wait by a quarter or more in some method. An untested one may still be the slowest. A rate is along that one way, and counts no time in any minimum but the start. A hop's end may fall further. A single hop may be undone, so these aren't the activation energies of diffusion. Climbing-image nudged elastic bands (NEBs) ran towards the likeliest neighbouring minima. A saddle was sought at each hump, and any that converged was relaxed down both sides, until saddles, or NEBs with no hump, joined the two ends, or a few rounds had run. The lowest hops found are given, with each sort of end in turn. Rates are from harmonic transition-state theory with quantum modes and no thermal expansion, times Skodje and Truhlar's tunnelling factor for a parabolic barrier. A prefactor is one saddle's rate divided by exp(−barrier/kT), so it includes the zero-point energy, which the barrier leaves out. Every method's rate has r²SCAN's prefactor, in which any other mode within 15 cm⁻¹ of zero counts as 15. The modes are the whole cell's, at the lower cutoff. Structures and charges are r²SCAN's. A metal counts as bonded to O and to H within 2.65 and 2.45 Å for In and 2.15 and 1.95 Å for Si. A bond to O is broken or made if it passes that by 0.15 Å on both sides. Coordinates are in Å from the O, the vacant site, the H or the middle of two H.", "film's_making": "The film is modelled by 6 cubic and periodic cells of 152 atoms, with no surface and no hydrogen of their own. They're fully oxidised (In at +3, Si at +4), so no cation dopes them, and they have no carriers. A learned potential cooled each from a melt, at 30 K/ps from 1,900 to 700 K, at no pressure. Its cations began mixed at random, and cells so small can't show whether they would separate. 1 more of this film's cells was dropped for beginning to crystallise. r²SCAN relaxed the cells to zero pressure, though a cube keeps a shear stress, mostly of 1 to 2 GPa, and aged them: it put a vacancy (neutral, and +2) or a proton at each O, or a hydride beside each metal atom, relaxed, undid that and relaxed again, and kept forms that were over 0.04 eV lower with no O–O or metal–metal bond. A wider search can still find lower ones. A sputtered or ALD film isn't made so, and its structure may differ.", "known_errors": "A random sample of defects was repeated, across some tens of amorphous oxides of In or Sn with various other cations. At the same structures, 55 r²SCAN barriers differed in VASP by 0.04 eV (root mean square; 5% of their mean). Against the RPA at the same structures, 227 barriers differed by 14% of their mean in r²SCAN, 8% in HSE06, 7% in DD-PBE0 and 18% in HISS (root mean squares). On average r²SCAN's were 7% lower, and HISS's 7% higher. The following tests are of the same methods in amorphous In–Ga–Zn oxides, and not in this film. At 34 sites r²SCAN's search was repeated with twice the effort and another seed. Of their 50 lowest barriers, 37 stayed within 0.05 eV. The rest moved by a median of 24%, and three several-fold, mostly as the defect began in another form. At the full cutoff and with opposite finite differences, 12 hops' r²SCAN prefactors moved by 0.08 of a decade (root mean square; 20%), but the harmonic approximation itself wasn't tested. Converged again in cells eight times as large, in r²SCAN at the lower cutoff, 61 barriers moved by 0.10 eV (root mean square; 12% of their mean), and most where the defect rearranges the film widely. Nine more had saddles whose filled level lay over r²SCAN's conduction edge or within 0.3 eV of it, and at least four of those ionised. Even with their electrons kept at the defect, the nine fell by 25% on average (17% in HSE06 at those structures), and two by over 75%.", "lab_check": "Nothing that this method gives for defects in this film has been checked against measurements. Against six measured amorphous oxides with Sn or Mg, HSE06's gaps were on average 31% too narrow, and HISS's and DD-PBE0's 12 and 15% off (root mean squares). What follows is of the same method in oxides of In, Ga and Zn alone. We found no measured barrier or rate that is known to be this defect's, so these values are unchecked. Models of films' anneals and transistors' drift that were built on like calculations have missed their tests against measurements.", "cell": {"atoms": "In56 Si4 O92", "side_Å": 12.58, "film's_density_g/cm³": 6.66}, "site": "cell 6, site 100 (In3), an O that was chosen at random, apart from its cell's others", "charges": [{"charge": "+1", "start": {"vacant_O_site_in_the_perfect_film": {"its_metals_(and_how_many_O_each_has)": "In at 2.08 Å (6 O), In at 2.17 Å (5 O), In at 2.27 Å (6 O)", "Bader_charge_e": -1.29, "electron's_potential_energy_over_the_mean_at_O_eV": 0.19}, "hydrogen_is": "H on metal", "hydrogen": [{"nearest_O_Å": 2.928, "its_metals": "In at 1.80 Å (5 O)", "Bader_charge_e": -0.43}]}, "search": "36 relaxations at neighbouring places, 17 NEBs and 23 saddles", "ionising": "It can give electrons to the conduction band, as it becomes a hydroxyl. In r²SCAN the lowest such way found has its top 0.96 eV over the start. That is only an upper bound, and has no rate, since the band lies well over its true edge at this k-point.", "hops": [{"hop": "from H on metal to a hydroxyl", "saddles_on_the_way": 1, "H_moves_Å": [2.86], "film's_change": {"furthest_move": "O by 0.92 Å", "move_over_0.5_Å": "1 O and 1 In", "bonds_broken": "2 In–O", "bonds_made": "1 In–O"}, "saddle": {"its_unstable_mode_moves_most": "H", "hydrogen": [{"nearest_O_Å": 1.486, "its_metals": "In at 1.91 Å (4 O)", "Bader_charge_e": -0.01}], "atoms_within_3.5_Å_of_the_moving_H_xyz": "H 0.00 0.00 0.00; O -0.65 -1.27 0.42; In 1.51 1.17 0.01; In -2.00 -0.14 1.54; O 1.45 -0.63 -2.09; O -2.93 -0.52 -0.46; O 1.37 1.55 2.27; O 1.57 -1.05 2.49; In -2.32 1.09 -1.80; O -0.86 0.32 -3.03; In 0.37 -2.63 1.74; O 3.23 -0.03 0.00; O 1.30 -3.04 -0.08; In -1.96 -2.57 -0.75; O -0.68 0.03 3.25; Si 0.94 0.29 3.20; In 0.09 -1.77 -3.01", "imaginary_wavenumber_cm⁻¹": 1141}, "end": {"hydrogen_is": "a hydroxyl", "hydrogen": [{"nearest_O_Å": 1.02, "next_O_Å": 1.53, "between_those_O_Å": 2.55, "nearest_O's_metals": "In at 2.10 Å (5 O), In at 2.22 Å (6 O), In at 2.44 Å (5 O)", "Bader_charge_e": 0.63}], "trapped_electrons": {"of_the_highest_filled_level": "In with 4 O has 21% (and gains 0.66 e), In with 5 O has 16% (and gains 0.44 e)", "closest_of_those_metals": "In–In at 3.24 Å, against 3.86 in the perfect film"}}, "end_over_the_start_eV": {"r²SCAN": -0.68, "HSE06": -0.81, "DD-PBE0": -0.8, "HISS": -0.68, "HSE06, relaxed": -0.8}, "barrier_eV": {"r²SCAN": 0.96, "HSE06": 1.02, "DD-PBE0": 1.03, "HISS": 1.22, "HSE06, relaxed": 1.02}, "barrier's_range_across_methods": {"eV": 0.26, "percent_of_their_mean": 25}, "zero-point_change_eV": -0.06, "rates": {"100 °C": {"prefactor_THz": 200.0, "log10_of_the_rate_per_second": {"r²SCAN": 1.3, "HSE06": 0.5, "DD-PBE0": 0.3, "HISS": -2.2, "HSE06, relaxed": 0.5}, "range_in_decades": 3.5, "H's_rate_over_D's": 2.8}, "250 °C": {"prefactor_THz": 86.0, "log10_of_the_rate_per_second": {"r²SCAN": 4.7, "HSE06": 4.1, "DD-PBE0": 4.0, "HISS": 2.1, "HSE06, relaxed": 4.1}, "range_in_decades": 2.5, "H's_rate_over_D's": 1.9}, "400 °C": {"prefactor_THz": 63.0, "log10_of_the_rate_per_second": {"r²SCAN": 6.6, "HSE06": 6.2, "DD-PBE0": 6.0, "HISS": 4.6, "HSE06, relaxed": 6.2}, "range_in_decades": 2.0, "H's_rate_over_D's": 1.7}}}, {"hop": "from H on metal to a hydroxyl", "saddles_on_the_way": 1, "H_moves_Å": [2.89], "film's_change": {"furthest_move": "In by 0.29 Å"}, "saddle": {"its_unstable_mode_moves_most": "H", "hydrogen": [{"nearest_O_Å": 1.534, "its_metals": "In at 1.80 Å (4 O)", "Bader_charge_e": -0.01}], "atoms_within_3.5_Å_of_the_moving_H_xyz": "H 0.00 0.00 0.00; O 0.67 0.22 1.37; In 1.03 -0.50 -1.39; Si 0.42 -1.19 2.18; O 1.81 1.78 -0.66; O -1.18 -1.53 2.22; In -2.45 -1.66 0.44; O 1.11 -2.44 1.39; O -1.08 2.94 0.17; In 2.25 1.70 1.42; O -1.21 -2.92 -0.59; O 2.78 -1.56 -1.08; O -3.22 0.11 1.14; In 0.30 3.11 -1.45", "imaginary_wavenumber_cm⁻¹": 1119}, "end": {"hydrogen_is": "a hydroxyl", "hydrogen": [{"nearest_O_Å": 0.97, "next_O_Å": 2.43, "between_those_O_Å": 2.87, "nearest_O's_metals": "Si at 1.71 Å (4 O), In at 2.37 Å (6 O)", "Bader_charge_e": 0.6}], "trapped_electrons": {"of_the_highest_filled_level": "In with 4 O has 28% (and gains 0.76 e), In with 5 O has 4% (and gains 0.11 e)", "closest_of_those_metals": "In–In at 3.97 Å, against 3.86 in the perfect film"}}, "end_over_the_start_eV": {"r²SCAN": 0.27, "HSE06": 0.31, "DD-PBE0": 0.35, "HISS": 0.65, "HSE06, relaxed": 0.29}, "barrier_eV": {"r²SCAN": 1.36, "HSE06": 1.39, "DD-PBE0": 1.4, "HISS": 1.56, "HSE06, relaxed": 1.38}, "barrier's_range_across_methods": {"eV": 0.2, "percent_of_their_mean": 14}, "zero-point_change_eV": -0.03, "rates": {"100 °C": {"prefactor_THz": 70.0, "log10_of_the_rate_per_second": {"r²SCAN": -4.5, "HSE06": -4.9, "DD-PBE0": -5.1, "HISS": -7.2, "HSE06, relaxed": -4.8}, "range_in_decades": 2.7, "H's_rate_over_D's": 2.3}, "250 °C": {"prefactor_THz": 40.0, "log10_of_the_rate_per_second": {"r²SCAN": 0.5, "HSE06": 0.2, "DD-PBE0": 0.1, "HISS": -1.4, "HSE06, relaxed": 0.3}, "range_in_decades": 1.9, "H's_rate_over_D's": 1.7}, "400 °C": {"prefactor_THz": 33.0, "log10_of_the_rate_per_second": {"r²SCAN": 3.3, "HSE06": 3.1, "DD-PBE0": 3.0, "HISS": 1.9, "HSE06, relaxed": 3.2}, "range_in_decades": 1.5, "H's_rate_over_D's": 1.6}}, "notes": ["At the end, in r²SCAN, the highest filled level lies over the conduction edge or within 0.3 eV of it, so in a larger cell the band may take its electrons."]}, {"hop": "H moves among the metals", "saddles_on_the_way": 1, "H_moves_Å": [4.3], "film's_change": {"furthest_move": "O by 0.62 Å", "move_over_0.5_Å": "1 O", "bonds_broken": "1 In–O"}, "saddle": {"its_unstable_mode_moves_most": "H", "hydrogen": [{"nearest_O_Å": 2.141, "its_metals": "In at 1.70 Å (4 O), In at 2.38 Å (5 O)", "Bader_charge_e": -0.29}], "atoms_within_3.5_Å_of_the_moving_H_xyz": "H 0.00 0.00 0.00; In -1.11 1.28 0.12; O 1.30 0.62 -1.59; In 1.63 -1.36 -1.07; O -1.82 -0.34 1.61; In -0.57 -2.29 1.09; O 2.59 -0.49 0.56; O 0.53 -1.20 2.45; O -0.33 -1.41 -2.45; O 0.70 -3.08 -0.35; O -0.68 2.82 -1.45; In 0.34 0.41 -3.42; O -2.36 -2.55 -0.08", "imaginary_wavenumber_cm⁻¹": 288}, "end": {"hydrogen_is": "H on metal", "hydrogen": [{"nearest_O_Å": 2.322, "its_metals": "In at 1.83 Å (5 O), In at 2.11 Å (5 O)", "Bader_charge_e": -0.45}]}, "end_over_the_start_eV": {"r²SCAN": 1.46, "HSE06": 1.45, "DD-PBE0": 1.46, "HISS": 1.5, "HSE06, relaxed": 1.43}, "barrier_eV": {"r²SCAN": 1.89, "HSE06": 1.74, "DD-PBE0": 1.74, "HISS": 1.69, "HSE06, relaxed": 1.74}, "barrier's_range_across_methods": {"eV": 0.2, "percent_of_their_mean": 12}, "zero-point_change_eV": 0.04, "rates": {"100 °C": {"prefactor_THz": 3.2, "log10_of_the_rate_per_second": {"r²SCAN": -13.1, "HSE06": -11.0, "DD-PBE0": -11.0, "HISS": -10.3, "HSE06, relaxed": -11.0}, "range_in_decades": 2.8, "H's_rate_over_D's": 1.2}, "250 °C": {"prefactor_THz": 4.6, "log10_of_the_rate_per_second": {"r²SCAN": -5.6, "HSE06": -4.1, "DD-PBE0": -4.1, "HISS": -3.6, "HSE06, relaxed": -4.1}, "range_in_decades": 2.0, "H's_rate_over_D's": 1.2}, "400 °C": {"prefactor_THz": 5.4, "log10_of_the_rate_per_second": {"r²SCAN": -1.4, "HSE06": -0.3, "DD-PBE0": -0.3, "HISS": 0.1, "HSE06, relaxed": -0.3}, "range_in_decades": 1.5, "H's_rate_over_D's": 1.3}}}]}], "note_on_the_runs": "A run of rough relaxations has up to four, with the time of all and the steps of the longest.", "run_times": ["rough r²SCAN relaxations of a search, in our DFT code, 9 runs (152 atoms): 455 to 2,368 s each on 4 vCPUs (AMD EPYC, Intel Xeon).", "rough r²SCAN bands, with their saddles and descents, in our DFT code, 17 runs (152 atoms): 487 to 7,601 s each on 4 vCPUs (AMD EPYC, Intel Xeon).", "r²SCAN saddle search and single point, in our DFT code, 4 runs (152 atoms): 165 to 580 s each on 8 vCPUs (AMD EPYC, Intel Xeon).", "single points in HSE06, DD-PBE0, HISS, with the search for lower states, in our DFT code, 6 runs (152 atoms): 39 to 53 s each on one H100.", "HSE06 saddle search and single point, in our DFT code, 3 runs (152 atoms): 26 to 35 s each on one H100.", "r²SCAN relaxation and single point, in our DFT code, 3 runs (152 atoms): 166 to 245 s each on 8 vCPUs (AMD EPYC, Intel Xeon).", "HSE06 relaxation and single point, in our DFT code, 3 runs (152 atoms): 21 to 32 s each on one H100.", "the whole cell's rough r²SCAN force constants, by finite differences, in our DFT code, 4 runs (152 atoms): 140 to 149 s each on one H100."]}